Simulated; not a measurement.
{"material": "Cmcm ZrSi₂(021) on R3c BiFeO₃(11-20)", "family": "metals on semiconductors and insulators", "design": {"substrate": "BiFeO3", "film": "ZrSi2", "fit": 1}, "method": "One abrupt interface between two stoichiometric slabs in vacuum, at 0 K, with the film strained to the substrate. Indices are on the axes of each space group's standard setting. Each crystal was relaxed beforehand in r²SCAN+rVV10 in VASP. The learned potential PET-MAD ranked its faces and endings, and with D3 chose the arrangement, and but for magnetic metals and some other magnets set the film's thinning and inner displacements and each slab's far face, which DFT holds as they are. r²SCAN+rVV10 in our DFT code (PAW, 480 eV, dipole correction) relaxed up to 6 Å on each side of the interface, and the same atoms of each slab alone, for up to three pairs of endings. The values are those of the pair with the highest work of separation less the cost of its two cuts, which is the potential's less what the bare slabs gain in DFT. Band edges are those of the unstrained bulk crystals in HSE06, plus any spin–orbit shift from r²SCAN in VASP, lined up by the atoms' potentials in each slab's middle, and followed to the interface along any field there.", "check_against_measurements": {"summary": "The barriers were compared with published measurements on 249 pairs, whatever face was measured and with a pair's two barriers related by its measured gap, and were 0.45 eV off for electrons and 0.53 for holes (root mean square), with the largest misses on wide gaps. Their differences between two substrates under one metal beat predicting none, though for electrons only narrowly without the gaps of over 5 eV, but those between two metals on one substrate didn't: they were 0.44 eV off against 0.38, though 70% of those measured at 0.2 eV or more had the right sign. The works were compared with those of 62 pairs, mostly from liquid drops on ceramics or glass and then raised by 28% (the median by which the solid metals' calculated surface energies exceed their liquids' measured surface tensions), and were 0.76 J/m² too high on average, most of all on nitrides, SiC and diamond, and their differences were worse than predicting none (1.04 against 0.54 J/m²). The dipole is unchecked. Where two metals' barriers were calculated to differ by 0.65 eV or more, the measured difference was typically a third of that, so a ranking of metals is the calculation's, and may not hold in real contacts. The 25 electron barriers that were calculated at 0.6 eV or less, with 1.5 eV or more for holes, were 0.5 eV too low on average. About a fifth of the library was added after this comparison: most of its magnets, ordered alloys and semimetals, every crystal of over 24 atoms, and those with Pr, Nd or a noble gas. Eleven electron barriers with those metals, seven of them Cr's, were then 0.77 eV off, or 0.43 without Cr on BN, which was 2.2 eV too low. Three more were stopped unfinished.", "properties": {"electron barrier": {"bar": "missed, with an error in a change of substrate of 0.63 eV, against a bar of 0.40 and 1.31 for predicting no change", "least_change_taken_as_resolved": "0.65 eV"}, "hole barrier": {"bar": "missed, with an error in a change of substrate of 0.80 eV, against a bar of 0.40 and 1.71 for predicting no change", "least_change_taken_as_resolved": "0.8 eV"}}, "failed": {"a barrier's change between two metals on one substrate": "an error of 0.44 eV, against a bar of 0.40 and 0.38 for predicting no change", "work of separation": "an error in a change of 1.04 J/m², against a bar of 0.45 and 0.54 for predicting no change"}}, "known_limit": "Against measurements of liquid metals on crystals with a gap, this method's works of separation did worse than predicting no change. They are those of ideal, clean faces, and can be many times the measured ones, above all on diamond, SiC and nitrides. Our DFT code often warns that a k-mesh, which is shifted off Γ, lacks the crystal's symmetry. For 107 bulk crystals with that warning, the HSE06 gaps were within 0.1 eV of VASP's. Its effect on the slabs is untested.", "warnings": ["HSE06 can miss a magnet's gap by over 1 eV. It makes those of iron(III)'s and chromium(III)'s oxides too wide, and those of manganese(II)'s compounds too narrow.", "Nothing tests how far the two crystals would react in time, or whether this interface could be grown. Other faces, endings or oxygen contents can give very different values."], "caution": "Some of these results are doubtful; see the notes after them.", "substrate": {"formula": "BiFeO3", "space_group": "R3c", "lattice_lengths_A": [5.558, 5.558, 13.717], "face": "(11-20)", "cells_in_the_ending": 1, "outer_planes_before_relaxing": "O, O at 0.4 Å, O at 1.1 Å, Bi₂Fe₂ at 1.5 Å (the cut goes through a plane of O₃, and leaves it partly filled, with O)", "on_the_relaxed_bare_face": "each element's outermost atom lies at a depth of 0.0 Å for O, 1.1 Å for Bi and 1.5 Å for Fe", "space_group_note": "The group is that without the spins. The cell was relaxed in a magnetic order of lower symmetry.", "hse06_gap_eV": 3.38, "r2scan_rvv10_gap_without_spin_orbit_coupling_eV": 1.89, "spin_orbit_coupling_included": false, "bare_ionisation_energy_eV": 7.32, "bare_electron_affinity_eV": 3.94}, "film": {"formula": "ZrSi2", "space_group": "Cmcm", "lattice_lengths_A": [3.682, 14.811, 3.664], "face": "(021)", "cells_in_the_ending": 1, "outer_planes_before_relaxing": "Si, Si at 0.3 Å, Zr₂ at 1.2 Å, Si at 2.0 Å", "on_the_relaxed_bare_face": "each element's outermost atom lies at a depth of 0.0 Å for Si and 1.1 Å for Zr", "note": "The lattice lengths are the unstrained crystal's, and the bare levels the strained film's.", "bare_work_function_eV": 4.77}, "fit": "3 cells of ZrSi₂(021) on 2 of BiFeO₃(11-20), with [3-12] along [1-100], in 88.0 Å² and 212 atoms; the film is strained by +1.2% and −4.7% in the plane and +0.7% along its normal", "values": {"electron_barrier_eV": 0.87, "hole_barrier_eV": 2.51, "work_of_separation_J_per_m2": 2.33, "shortest_distance_across_A": 1.66, "interface_dipole_eV": -0.03}, "standard_errors": {"work_of_separation_J_per_m2": 0.14, "electron_barrier_eV": 0.07, "hole_barrier_eV": 0.07, "interface_dipole_eV": 0.13}, "definitions": {"electron_barrier_eV": "The substrate's conduction edge less the Fermi level.", "hole_barrier_eV": "The Fermi level less the substrate's valence edge.", "work_of_separation_J_per_m2": "The energy to part the interface into two relaxed slabs, with the film still strained.", "shortest_distance_across_A": "The shortest distance between an atom of the substrate and one of the film.", "interface_dipole_eV": "How far joining raises the film's levels against the substrate's, from where a common vacuum level puts them.", "standard_errors": "Rough allowances for tied endings, a field in a slab, charge in r²SCAN's bands or a semimetal's gap on the k-mesh. They aren't statistical, and leave out the method's own error."}, "search": ["the learned potential PET-MAD, with D3's dispersion, relaxed 48 placings of 3 pairs of endings, and has a work of separation of 2.08 J/m² for this one", "BiFeO₃ ends, before relaxing and in one cell of its face, in O, O at 0.4 Å, O at 1.1 Å, Bi₂Fe₂ at 1.5 Å (the cut goes through a plane of O₃, and leaves it partly filled, with O)", "ZrSi₂ ends, before relaxing and in one cell of its face, in Si, Si at 0.3 Å, Zr₂ at 1.2 Å, Si at 2.0 Å", "the potential has no spin, and was given Ga in place of Fe"], "other_endings": ["in the same DFT with BiFeO₃ ending in O, O at 0.4 Å, O at 1.3 Å, Bi₂Fe₂ at 1.7 Å (the cut goes through a plane of O₂, and leaves it partly filled, with O), which ranks 0.28 J/m² behind: electron barrier 1.02 eV, hole barrier 2.36 eV, dipole +0.22 eV and work of separation 2.05 J/m², with a bare ionisation energy of 6.92 eV for BiFeO₃ and Si–O nearest across (its joined cell's furthest atom, of O, moved 1.38 Å; less sure, for a rearranged joined cell, a rearranged bare slab and the start of a reaction or of mixing)", "in the same DFT with BiFeO₃ ending in O₂, O at 0.9 Å, Bi₂Fe₂ at 1.3 Å, O at 1.7 Å (the cut goes through a plane of O₃, and leaves it partly filled, with O₂), which ranks 0.34 J/m² behind: electron barrier 0.94 eV, hole barrier 2.44 eV, dipole +0.88 eV and work of separation 1.96 J/m², with a bare ionisation energy of 6.33 eV for BiFeO₃ and Si–O nearest across (its joined cell's furthest atom, of O, moved 1.81 Å; less sure, for a rearranged joined cell, a rearranged bare slab and the start of a reaction or of mixing)", "another pair of endings ties with the first, in this ranking or in the potential's alone, so its values could have come first"], "bonding": "shortest distance across 1.66 Å (Si–O, the film's atom first); contacts within 1.17 times their covalent radii and 0.7 Å of both atoms' shortest: Si–O 5.7 per nm² at 1.66–1.70 Å, Zr–O 6.8 per nm² at 2.18–2.33 Å, Si–Bi 2.3 per nm² at 2.61–2.74 Å, Zr–Bi 1.1 per nm² at 3.52 Å", "magnetism": ["bulk BiFeO₃ is antiferromagnetic, with 4.0 µB on Fe, which came lowest from 6 collinear starts in VASP's r²SCAN before it was relaxed, by 89 meV for each magnetic atom; longer and non-collinear orders weren't tried, and the real crystal's may differ", "in our DFT code's spheres, which differ from VASP's, its magnetic atoms nearest the interface have 3.0 to 3.6 µB on Fe, against 3.5 to 3.7 µB on Fe at the bare face; inside the slab they have 3.7 µB on Fe", "BiFeO₃'s cells are counted as magnetic ones, and its slab's moments needn't cancel", "BiFeO₃'s edges leave out spin–orbit coupling", "with spins started as in the bulk, the joined cell has −0.9 µB, and its parts 0.0"], "moments_of_the_structures_atoms_bohr_magnetons": [-0.18, 0.09, -0.06, 0.0, -0.0, 3.6, -3.5, 0.11, -0.01, 0.07, 0.03, -0.06, -0.07, -0.0, 0.0, 3.69, -3.69, 0.06, 0.05, 0.06, -0.08, -0.06, -0.06, -0.0, 0.0, 3.73, -3.74, 0.07, 0.07, 0.07, -0.06, -0.06, -0.06, -0.0, 0.0, 3.74, -3.74, 0.06, 0.07, 0.06, -0.06, -0.06, -0.06, -0.0, 0.0, 3.73, -3.74, 0.07, 0.05, 0.06, -0.06, -0.09, -0.03, -0.0, 0.0, 3.74, -3.72, 0.03, 0.04, 0.1, -0.08, -0.09, -0.03, 0.0, 0.0, 2.98, -3.19, -0.01, -0.05, -0.01, -0.18, 0.09, -0.06, 0.0, -0.0, 3.6, -3.5, 0.11, -0.01, 0.07, 0.03, -0.06, -0.07, -0.0, 0.0, 3.69, -3.69, 0.06, 0.05, 0.06, -0.08, -0.06, -0.06, -0.0, 0.0, 3.73, -3.74, 0.07, 0.07, 0.07, -0.06, -0.06, -0.06, -0.0, 0.0, 3.74, -3.74, 0.06, 0.07, 0.07, -0.06, -0.06, -0.06, 0.0, 0.0, 3.73, -3.74, 0.07, 0.07, 0.06, -0.05, -0.07, -0.03, -0.0, -0.0, 3.72, -3.69, 0.04, -0.05, 0.01, -0.06, -0.06, -0.01, 0.0, 0.0, 3.24, -3.58, 0.06, -0.05, 0.0, 0.0, 0.0, 0.0, 0.0, 0.0, 0.0, 0.0, -0.0, -0.0, -0.0, 0.0, 0.0, 0.0, 0.0, -0.01, 0.0, 0.0, 0.0, -0.0, -0.0, -0.03, -0.01, -0.0, 0.0, 0.0, -0.0, 0.0, 0.0, 0.0, 0.0, 0.0, -0.0, -0.0, 0.0, 0.0, 0.0, -0.0, -0.0, 0.01, 0.0, 0.0, -0.0, -0.0, -0.0, 0.01, 0.0, 0.0, -0.01, 0.0, 0.0, 0.0, 0.0, 0.0, 0.0, 0.0, 0.0, -0.0, 0.0, 0.0, 0.0, 0.0, -0.0, 0.0, -0.0, 0.0, -0.0, 0.0, 0.0, -0.0, 0.01, -0.0, 0.0], "structure": {"cell_A": [[-5.53, 7.88, 0.0], [-5.642, -7.88, 0.0], [0.0, 0.0, 46.08]], "symbols": "O O O Bi Bi Fe Fe O O O O O O Bi Bi Fe Fe O O O O O O Bi Bi Fe Fe O O O O O O Bi Bi Fe Fe O O O O O O Bi Bi Fe Fe O O O O O O Bi Bi Fe Fe O O O O O O Bi Bi Fe Fe O O O O O O Bi Bi Fe Fe O O O O O O Bi Bi Fe Fe O O O O O O Bi Bi Fe Fe O O O O O O Bi Bi Fe Fe O O O O O O Bi Bi Fe Fe O O O O O O Bi Bi Fe Fe O O O O O O Bi Bi Fe Fe O O O Si Si Zr Zr Si Si Si Si Zr Zr Si Si Si Si Zr Zr Si Si Si Si Zr Zr Si Si Si Si Zr Zr Si Si Si Si Zr Zr Si Si Si Si Zr Zr Si Si Si Si Zr Zr Si Si Si Si Zr Zr Si Si Si Si Zr Zr Si Si Si Si Zr Zr Si Si Si Si Zr Zr Si Si", "substrate_atoms": 140, "positions_from_the_learned_potential_A": [[-9.99, -1.23, 6.69], [-3.63, 2.04, 7.04], [-5.03, 4.12, 7.69], [-2.78, 3.88, 7.94], [-3.08, 0.03, 7.69], [-5.14, 2.3, 8.3], [-5.11, 5.92, 8.18], [-4.99, 0.46, 8.61], [-9.1, -1.98, 9.19], [-6.77, -5.18, 9.28], [-3.77, 2.82, 9.61], [-6.33, -1.79, 9.62], [-2.21, 0.31, 10.45], [-5.58, 0.08, 10.83], [-5.56, 4.1, 10.91], [-8.1, -1.69, 10.77], [-2.42, 2.2, 10.81], [-7.8, -3.57, 11.23], [-6.34, -5.71, 11.93], [-9.47, -1.33, 12.09], [-6.68, -1.29, 12.29], [-3.48, 2.11, 12.44], [-4.98, 4.24, 13.18], [-8.37, -3.91, 13.56], [-2.75, 0.03, 13.56], [-5.25, 2.19, 13.56], [-5.22, 6.13, 13.56], [-5.0, 0.3, 13.95], [-9.09, -1.83, 14.69], [-6.71, -5.23, 14.84], [-3.86, 2.65, 15.07], [-6.3, -1.83, 15.22], [-2.21, 0.3, 15.96], [-5.55, 0.03, 16.34], [-5.52, 3.97, 16.34], [-8.07, -1.75, 16.34], [-2.46, 2.19, 16.34], [-7.83, -3.64, 16.73], [-6.33, -5.77, 17.47], [-9.47, -1.29, 17.61], [-6.68, -1.29, 17.85], [-3.48, 2.11, 18.0], [-4.98, 4.24, 18.74], [-8.37, -3.91, 19.12], [-2.75, 0.03, 19.12], [-5.25, 2.19, 19.12], [-5.22, 6.13, 19.12], [-5.0, 0.3, 19.51], [-9.09, -1.83, 20.25], [-6.71, -5.18, 20.3], [-3.82, 2.58, 20.64], [-6.35, -1.81, 20.73], [-2.02, 0.24, 21.52], [-5.54, -0.04, 22.12], [-5.52, 3.83, 21.81], [-8.09, -1.69, 21.96], [-2.31, 2.14, 21.78], [-7.78, -3.64, 22.19], [-6.18, -5.79, 22.68], [-9.35, -1.94, 23.53], [-6.64, -1.42, 23.39], [-3.18, 2.08, 23.47], [-5.0, 3.81, 24.47], [-8.37, -3.83, 24.35], [-2.86, 0.4, 24.9], [-5.92, 2.1, 24.81], [-5.3, 5.68, 24.51], [-5.09, 0.37, 24.71], [-5.51, 5.78, 26.33], [-3.41, 3.67, 26.79], [-4.41, -1.23, 6.69], [-9.22, 2.04, 7.04], [-5.09, -3.76, 7.69], [-8.37, 3.88, 7.94], [-8.66, 0.03, 7.69], [-5.19, -5.58, 8.3], [-5.17, -1.96, 8.18], [-10.58, 0.46, 8.61], [-3.51, -1.98, 9.19], [-6.71, 2.7, 9.28], [-3.82, -5.06, 9.61], [-6.27, 6.09, 9.62], [-7.8, 0.31, 10.45], [-5.64, -7.8, 10.83], [-5.62, -3.78, 10.91], [-2.51, -1.69, 10.77], [-8.01, 2.2, 10.81], [-7.74, 4.31, 11.23], [-6.29, 2.17, 11.93], [-3.89, -1.33, 12.09], [-1.09, -1.29, 12.29], [-9.06, 2.11, 12.44], [-5.03, -3.64, 13.18], [-8.31, 3.97, 13.56], [-8.34, 0.03, 13.56], [-5.31, -5.69, 13.56], [-5.28, -1.75, 13.56], [-10.59, 0.3, 13.95], [-3.5, -1.83, 14.69], [-6.65, 2.65, 14.84], [-3.91, -5.23, 15.07], [-6.24, 6.05, 15.22], [-7.8, 0.3, 15.96], [-11.13, 0.03, 16.34], [-5.58, -3.91, 16.34], [-2.49, -1.75, 16.34], [-8.05, 2.19, 16.34], [-7.77, 4.24, 16.73], [-6.27, 2.11, 17.47], [-3.89, -1.29, 17.61], [-1.09, -1.29, 17.85], [-9.06, 2.11, 18.0], [-5.03, -3.64, 18.74], [-8.31, 3.97, 19.12], [-8.34, 0.03, 19.12], [-5.31, -5.69, 19.12], [-5.28, -1.75, 19.12], [-10.59, 0.3, 19.51], [-3.5, -1.83, 20.25], [-6.62, 2.6, 20.41], [-3.89, -5.28, 20.63], [-6.22, 6.0, 20.76], [-7.9, 0.24, 21.66], [-11.05, -0.04, 21.85], [-5.54, -3.74, 21.66], [-2.4, -1.73, 21.8], [-8.11, 2.15, 21.98], [-7.75, 4.24, 22.22], [-6.39, 2.06, 22.97], [-3.72, -1.55, 23.13], [-6.51, 6.5, 23.45], [-9.08, 2.38, 23.64], [-5.23, -3.5, 24.34], [-3.04, -3.27, 24.36], [-8.51, 0.31, 25.55], [-5.28, -5.36, 24.22], [-5.82, -1.46, 25.14], [-6.07, -6.48, 25.39], [-4.01, -1.78, 26.1], [-5.66, -4.38, 26.87], [-5.47, 5.36, 39.39], [-5.56, -6.78, 38.89], [-7.35, 3.69, 38.33], [-1.79, -0.85, 38.14], [-1.77, 1.82, 37.43], [-5.48, 5.14, 37.05], [-5.46, 7.33, 36.15], [-7.36, 2.66, 35.72], [-7.33, 5.29, 35.04], [-1.78, 0.81, 34.76], [-5.48, 3.46, 34.09], [-5.47, 6.71, 33.75], [-5.56, -6.91, 32.8], [-7.35, 4.21, 32.46], [-1.8, -1.05, 31.73], [-5.51, 2.39, 31.49], [-5.43, 5.01, 30.76], [-5.53, -7.52, 30.45], [-7.36, 2.61, 29.35], [-1.81, -2.15, 29.08], [-1.8, 0.57, 28.65], [-5.3, 3.99, 28.07], [-5.48, 6.72, 27.72], [-5.72, -6.08, 26.98], [-3.67, -2.52, 39.39], [-3.64, 1.1, 38.89], [-5.54, -4.19, 38.33], [-5.52, -0.85, 38.14], [-5.5, 1.82, 37.43], [-3.67, -2.74, 37.05], [-3.65, -0.55, 36.15], [-5.55, -5.22, 35.72], [-5.53, -2.59, 35.04], [-5.5, 0.81, 34.76], [-3.68, -4.42, 34.09], [-3.66, -1.17, 33.75], [-3.64, 0.97, 32.8], [-5.54, -3.67, 32.46], [-5.54, -1.02, 31.77], [-9.2, 2.38, 31.5], [-3.69, -2.88, 30.79], [-3.68, 0.38, 30.46], [-5.57, -5.36, 29.59], [-5.53, -1.99, 29.17], [-5.51, 0.7, 28.51], [-3.9, -3.95, 28.14], [-3.71, -1.22, 27.68], [-3.51, 1.98, 27.08], [-7.39, -2.52, 39.39], [-7.36, 1.1, 38.89], [-3.62, 3.69, 38.33], [-9.24, -0.85, 38.14], [-9.22, 1.82, 37.43], [-7.39, -2.74, 37.05], [-7.37, -0.55, 36.15], [-3.63, 2.66, 35.72], [-9.25, -2.59, 35.04], [-9.23, 0.81, 34.76], [-7.4, -4.42, 34.09], [-7.38, -1.17, 33.75], [-7.36, 0.97, 32.8], [-3.62, 4.21, 32.46], [-9.22, -1.02, 31.77], [-1.77, 2.38, 31.53], [-7.39, -2.86, 30.82], [-7.37, 0.47, 30.42], [-3.61, 2.56, 29.56], [-9.24, -2.01, 29.17], [-9.2, 0.66, 28.45], [-7.37, -3.91, 28.24], [-7.17, -1.3, 27.37], [-7.38, 2.5, 26.82]], "relaxed_positions_A": [[-9.99, -1.23, 6.69], [-3.63, 2.04, 7.04], [-5.03, 4.12, 7.69], [-2.78, 3.88, 7.94], [-3.08, 0.03, 7.69], [-5.14, 2.3, 8.3], [-5.11, 5.92, 8.18], [-4.99, 0.46, 8.61], [-9.1, -1.98, 9.19], [-6.77, -5.18, 9.28], [-3.77, 2.82, 9.61], [-6.33, -1.79, 9.62], [-2.21, 0.31, 10.45], [-5.58, 0.08, 10.83], [-5.56, 4.1, 10.91], [-8.1, -1.69, 10.77], [-2.42, 2.2, 10.81], [-7.8, -3.57, 11.23], [-6.34, -5.71, 11.93], [-9.47, -1.33, 12.09], [-6.68, -1.29, 12.29], [-3.48, 2.11, 12.44], [-4.98, 4.24, 13.18], [-8.37, -3.91, 13.56], [-2.75, 0.03, 13.56], [-5.25, 2.19, 13.56], [-5.22, 6.13, 13.56], [-5.0, 0.3, 13.95], [-9.09, -1.83, 14.69], [-6.71, -5.23, 14.84], [-3.86, 2.65, 15.07], [-6.3, -1.83, 15.22], [-2.21, 0.3, 15.96], [-5.55, 0.03, 16.34], [-5.52, 3.97, 16.34], [-8.07, -1.75, 16.34], [-2.46, 2.19, 16.34], [-7.83, -3.64, 16.73], [-6.33, -5.77, 17.47], [-9.47, -1.29, 17.61], [-6.68, -1.29, 17.85], [-3.48, 2.11, 18.0], [-4.98, 4.24, 18.74], [-8.37, -3.91, 19.12], [-2.75, 0.03, 19.12], [-5.25, 2.19, 19.12], [-5.22, 6.13, 19.12], [-5.0, 0.3, 19.51], [-9.09, -1.83, 20.25], [-6.7, -5.13, 20.36], [-3.81, 2.61, 20.64], [-6.35, -1.92, 20.73], [-2.11, 0.27, 21.46], [-5.61, 0.01, 22.0], [-5.47, 3.92, 21.85], [-8.12, -1.72, 21.97], [-2.37, 2.14, 21.9], [-7.78, -3.7, 22.33], [-6.17, -5.89, 22.78], [-9.49, -1.89, 23.37], [-6.66, -1.43, 23.37], [-3.29, 2.15, 23.62], [-5.14, 3.97, 24.41], [-8.54, -3.63, 24.4], [-2.8, 0.53, 25.2], [-5.31, 2.08, 24.69], [-5.55, 5.87, 24.72], [-5.01, 0.24, 24.78], [-6.26, 6.07, 26.55], [-4.27, 4.1, 26.96], [-4.41, -1.23, 6.69], [-9.22, 2.04, 7.04], [-5.09, -3.76, 7.69], [-8.37, 3.88, 7.94], [-8.66, 0.03, 7.69], [-5.19, -5.58, 8.3], [-5.17, -1.96, 8.18], [-10.58, 0.46, 8.61], [-3.51, -1.98, 9.19], [-6.71, 2.7, 9.28], [-3.82, -5.06, 9.61], [-6.27, 6.09, 9.62], [-7.8, 0.31, 10.45], [-5.64, -7.8, 10.83], [-5.62, -3.78, 10.91], [-2.51, -1.69, 10.77], [-8.01, 2.2, 10.81], [-7.74, 4.31, 11.23], [-6.29, 2.17, 11.93], [-3.89, -1.33, 12.09], [-1.09, -1.29, 12.29], [-9.06, 2.11, 12.44], [-5.03, -3.64, 13.18], [-8.31, 3.97, 13.56], [-8.34, 0.03, 13.56], [-5.31, -5.69, 13.56], [-5.28, -1.75, 13.56], [-10.59, 0.3, 13.95], [-3.5, -1.83, 14.69], [-6.65, 2.65, 14.84], [-3.91, -5.23, 15.07], [-6.24, 6.05, 15.22], [-7.8, 0.3, 15.96], [-11.13, 0.03, 16.34], [-5.58, -3.91, 16.34], [-2.49, -1.75, 16.34], [-8.05, 2.19, 16.34], [-7.77, 4.24, 16.73], [-6.27, 2.11, 17.47], [-3.89, -1.29, 17.61], [-1.09, -1.29, 17.85], [-9.06, 2.11, 18.0], [-5.03, -3.64, 18.74], [-8.31, 3.97, 19.12], [-8.34, 0.03, 19.12], [-5.31, -5.69, 19.12], [-5.28, -1.75, 19.12], [-10.59, 0.3, 19.51], [-3.5, -1.83, 20.25], [-6.66, 2.68, 20.37], [-3.89, -5.21, 20.63], [-6.24, 6.0, 20.78], [-7.79, 0.25, 21.55], [-11.06, -0.05, 21.93], [-5.55, -3.84, 21.77], [-2.46, -1.65, 21.91], [-8.02, 2.17, 21.93], [-7.67, 4.29, 22.31], [-6.22, 2.02, 22.87], [-3.73, -1.7, 23.38], [-6.58, 6.78, 23.46], [-8.99, 2.38, 23.56], [-5.02, -3.61, 24.55], [-2.82, -3.52, 24.41], [-8.47, 0.51, 25.7], [-5.17, -5.58, 24.38], [-5.31, -1.68, 24.65], [-6.64, -5.88, 25.53], [-4.57, -1.83, 26.57], [-6.6, -3.73, 26.98], [-6.35, 5.83, 39.56], [-6.43, -6.31, 39.05], [-8.22, 4.16, 38.5], [-2.67, -0.38, 38.3], [-2.65, 2.29, 37.59], [-6.35, 5.62, 37.21], [-6.33, 7.81, 36.31], [-8.23, 3.13, 35.88], [-8.21, 5.76, 35.2], [-2.65, 1.29, 34.92], [-6.36, 3.94, 34.25], [-6.34, 7.18, 33.91], [-6.43, -6.44, 32.96], [-8.22, 4.69, 32.62], [-2.67, -0.55, 31.89], [-6.38, 2.85, 31.63], [-6.34, 5.48, 30.96], [-6.42, -7.0, 30.59], [-8.24, 3.12, 29.57], [-2.67, -1.62, 29.24], [-2.66, 1.07, 28.68], [-6.2, 4.49, 28.22], [-6.32, 7.18, 27.8], [-6.51, -5.4, 27.11], [-4.54, -2.05, 39.56], [-4.52, 1.57, 39.05], [-6.42, -3.72, 38.5], [-6.39, -0.38, 38.3], [-6.37, 2.29, 37.59], [-4.55, -2.26, 37.21], [-4.53, -0.07, 36.31], [-6.43, -4.75, 35.88], [-6.4, -2.12, 35.2], [-6.38, 1.29, 34.92], [-4.55, -3.94, 34.25], [-4.53, -0.7, 33.91], [-4.52, 1.44, 32.96], [-6.42, -3.19, 32.62], [-6.4, -0.53, 31.92], [-10.08, 2.86, 31.64], [-4.55, -2.4, 30.97], [-4.55, 0.87, 30.59], [-6.41, -4.85, 29.7], [-6.38, -1.53, 29.34], [-6.41, 1.16, 28.6], [-4.72, -3.39, 28.19], [-4.54, -0.68, 27.79], [-4.42, 2.4, 26.99], [-8.27, -2.05, 39.56], [-8.24, 1.57, 39.05], [-4.5, 4.16, 38.5], [-10.12, -0.38, 38.3], [-10.1, 2.29, 37.59], [-8.27, -2.26, 37.21], [-8.25, -0.07, 36.31], [-4.51, 3.13, 35.88], [-10.13, -2.12, 35.2], [-10.1, 1.29, 34.92], [-8.28, -3.94, 34.25], [-8.26, -0.7, 33.91], [-8.24, 1.44, 32.96], [-4.5, 4.69, 32.62], [-10.12, -0.53, 31.92], [-2.65, 2.84, 31.65], [-8.27, -2.39, 30.98], [-8.24, 0.92, 30.58], [-4.52, 2.98, 29.63], [-10.12, -1.53, 29.33], [-10.08, 1.17, 28.62], [-8.28, -3.46, 28.37], [-8.24, -0.84, 27.92], [-8.21, 2.79, 27.21]], "largest_force_eV_per_A": 0.056}, "notes_on_the_results": {"warnings": ["BiFeO₃'s bare levels, and so the dipole, are those of its partly filled plane, and may be far from a real surface's. So may the line-up, where the crystals hardly bond.", "The joined cell has rearranged, moving an atom of O in BiFeO₃ by 3.2 Å, and another search could end elsewhere.", "The crystals have begun to react or mix, and the values include that. These atoms have lost at least half of their shortest bonds to their own crystal, and are bonded to the other: 2 O of BiFeO₃ (from Bi to Si), 3 O of BiFeO₃ (from Fe to Si) and 1 Bi of BiFeO₃ (from O to Si)."]}, "run_times": ["structure search with the learned potential PET-MAD and D3 (212 atoms): 882 s on 16 vCPUs (AMD EPYC).", "r²SCAN+rVV10 potentials and edges of a bulk crystal in our DFT code (10 atoms): 40 s on 16 vCPUs (AMD EPYC).", "HSE06 band edges of a bulk crystal in our DFT code (10 atoms): 28 s on 16 vCPUs (AMD EPYC).", "r²SCAN+rVV10 relaxation of a slab in our DFT code, 10 runs (72 to 212 atoms): 85 to 4,019 s each on 16 vCPUs (AMD EPYC, Intel Xeon).", "r²SCAN+rVV10 single point of a slab in our DFT code, 7 runs (72 to 212 atoms): 11 to 563 s each on 16 vCPUs (AMD EPYC, Intel Xeon)."]}